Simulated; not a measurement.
{"property": "how strain changes a point defect's energies", "host": "θ-Al2O3", "formula": "Al2O3", "defect": "Hf on a site of Al paired with Hf on a site of Al", "symbol": "Hf_Al–Hf_Al", "method": "Plane-wave PAW DFT, in a supercell of 190 sites with one k-point away from Γ, Gaussian smearing of 0.01 eV and no symmetry, at 0 K and without vibrations, dispersion or spin–orbit coupling. Each charge starts from its own lowest site, structure and spin, which a search of many sites, rebonded shapes and random moves had found in r²SCAN and HSE06, without strain and with an older build. HSE06 relaxed the atoms to 0.005 eV/Å without strain, and to 0.01 at each strain of the series. DD-r²SCAN and r²SCAN each moved the atoms again, without strain. Each method has its own lattice and elastic constants, and its cutoff's middle is 510 eV in HSE06, 570 eV in DD-r²SCAN and 570 eV in r²SCAN. DD-r²SCAN is a dielectric-dependent global hybrid on r²SCAN, whose 33.2% of exact exchange is the inverse of r²SCAN's optical permittivity. Each relaxed cell was searched for lower electronic states, with an open shell's net spin held. A strained one starts from the unstrained structure and magnetic order, so another form may come lower under strain. Dipoles come from the stress less the perfect supercell's, averaged over the defect's own symmetry. Charged formation energies have Kumagai and Oba's correction, with r²SCAN's static permittivity and its slope in the strain. Their dipoles take the band edge's own slope, in place of the program's estimated offset.", "known_error": "Against measurements, and as a share of their mean size, HSE06 missed the volumes of 12 dopants in Si, Ge, GaAs and diamond by 20% on average, the pressure shifts of 16 levels in Si, Ge, GaAs and InP by 19%, and the traceless dipoles of 6 defects in Si and diamond by 26%, with every clear sign right. Most of those levels' shifts are largely the band's own. No other host was checked, and so no oxide or nitride.", "definitions": "Strain and stress are positive in tension. The conventional cell's a lies along x and its b in the plane of x and y, and tensors are listed as xx, yy, zz, yz, xz and xy. The elastic dipole is minus the formation energy's slope in the strain, with the atoms' chemical potentials fixed. The relaxation volume is that energy's slope in the pressure, where 1 Å³ is 6.24 meV/GPa. It's the crystal's change of volume at a fixed number of sites. An atom's listed neighbours are only its nearest, and may leave out bonds that are over about a tenth longer. A charged defect's values depend on where its electrons go, and have the Fermi level tied to the valence band's top unless they name the conduction band. Where a strain splits either edge, dipoles and slopes take its mean, while the series takes the highest valence state and the lowest conduction one. Under biaxial strain the crystal is a film on the named plane with a free face, and under uniaxial stress a bar along the named direction with free sides, both by linear elasticity. The values hold only for the printed form and its copies under the host's symmetry. Any form on an unlike site or along an unlike bond wasn't strained, though it can lie close in energy and have slopes of the other sign.", "notes": ["At the charge +2: In the search this pair lay above its separated parts at every Fermi level, so it isn't bound, and would last only while they can't move.", "By the search it can also take the charge -2 and -1, at which it wasn't strained.", "All the methods share a supercell and k-point that needn't have the host's symmetry. Where an unpaired electron has nearly equal orbitals to choose from, that can pick one or turn the dipole."], "host_crystal": {"space_group": "C2/m", "a_b_c_Å": {"HSE06": [11.802, 2.908, 5.615], "DD-r²SCAN": [11.706, 2.886, 5.578], "r²SCAN": [11.809, 2.91, 5.621]}, "β_in_HSE06_degrees": 104.1, "volume_per_atom_Å3": {"HSE06": 9.35, "DD-r²SCAN": 9.14, "r²SCAN": 9.37}, "bulk_modulus_GPa": {"HSE06": 203, "DD-r²SCAN": 219, "r²SCAN": 203}, "elastic_constants_in_HSE06_GPa": {"C11": 295, "C12": 123, "C13": 148, "C15": -30, "C22": 427, "C23": 72, "C25": 16, "C33": 443, "C35": 16, "C44": 81, "C46": 23, "C55": 112, "C66": 132}, "band_gap_eV": {"HSE06": 6.6, "DD-r²SCAN": 8.9, "r²SCAN": 5.57}, "gap_under_pressure_meV_per_GPa": {"HSE06": 45.4, "DD-r²SCAN": 45.2, "r²SCAN": 44.9}, "dipole_to_add_per_unit_charge_for_the_conduction_band_in_HSE06_eV": [8.7, 9.1, 10.5, 0.0, -1.7, 0.0]}, "states": [{"charge": 2, "net_spin_μB": 0, "structure_in_HSE06": {"point_group_within_0.1_Å": "-1", "in_words": "One Hf has 6 O at 1.98 to 2.17 Å, and lies 0.16 Å from a site of Al, which in the perfect crystal has 6 neighbours at a mean 1.92 Å. A second has the same distances.", "nearest_atoms_Å": ["Hf -0.90 -0.75 -1.14", "Hf 0.90 0.75 1.13", "O -0.50 -2.36 -2.23", "O 0.50 2.36 2.23", "O 2.87 0.73 1.38", "O -2.87 -0.73 -1.38", "O -0.50 0.89 -2.21", "O 0.50 -0.89 2.20", "O 1.09 -0.79 -0.38", "O -1.08 0.79 0.38", "O -0.98 -2.25 0.40", "O 0.98 2.25 -0.40"]}, "Bader_charges_and_volumes_in_HSE06": "Hf +2.76 e and 9.5 Å³; Hf +2.76 e and 9.5 Å³; the perfect host's Al +2.58 e and 3.3 Å³; the perfect host's O -1.72 e and 13.4 Å³", "elastic_dipole_eV": {"HSE06": [25.1, 32.6, 26.6, -0.5, 2.0, -0.2], "DD-r²SCAN": [26.9, 35.2, 28.0, -0.5, 1.9, -0.3], "r²SCAN": [24.4, 32.2, 25.8, -0.4, 1.6, -0.3]}, "relaxation_volume_Å3": {"HSE06": 22.0, "DD-r²SCAN": 21.8, "r²SCAN": 21.5}, "relaxation_volume_with_the_Fermi_level_at_the_conduction_band_Å3": {"HSE06": 36.5, "DD-r²SCAN": 36.3, "r²SCAN": 35.8}, "slopes_of_the_formation_energy": {"meV_per_%_of_biaxial_strain": {"(0 0 1)": {"HSE06": -446, "DD-r²SCAN": -482, "r²SCAN": -440}}, "meV_per_%_of_strain_under_uniaxial_stress": {"[1 0 0]": {"HSE06": -95, "DD-r²SCAN": -103, "r²SCAN": -91}}}}, {"charge": 1, "net_spin_μB": 1, "structure_in_HSE06": {"point_group_within_0.04_Å": "m", "in_words": "One Hf has 6 O at 2.02 to 2.16 Å and 1 Hf at 2.88 Å, and lies on a site of Al, which in the perfect crystal has 6 neighbours at a mean 1.92 Å. One Hf has 6 O at 2.03 to 2.16 Å and 1 Hf at 2.88 Å, and lies on a site of Al, which in the perfect crystal has 6 neighbours at a mean 1.92 Å. The host's other largest moves are O by 0.34 Å. The largest moments, in μB, are 0.37 on Hf and 0.36 on Hf.", "nearest_atoms_Å": ["Hf 0.00 -1.44 0.00", "Hf 0.00 1.44 0.00", "O 1.99 -1.45 0.38", "O 1.99 1.45 0.37", "O -0.41 -3.07 1.18", "O -0.41 3.07 1.17", "O -0.62 0.00 1.36", "O -2.00 -1.45 -0.71", "O -2.01 1.45 -0.71", "O 0.07 -3.02 -1.45", "O 0.07 3.02 -1.45", "O 0.03 0.00 -1.61"]}, "Bader_charges_and_volumes_in_HSE06": "Hf +2.48 e and 10.2 Å³; Hf +2.48 e and 10.2 Å³", "elastic_dipole_eV": {"HSE06": [26.2, 27.8, 32.6, 0.0, 1.6, 0.0], "DD-r²SCAN": [28.1, 29.7, 35.0, 0.0, 1.5, 0.0], "r²SCAN": [25.8, 27.3, 32.1, 0.0, 1.2, 0.0]}, "relaxation_volume_Å3": {"HSE06": 22.4, "DD-r²SCAN": 22.3, "r²SCAN": 22.0}, "relaxation_volume_with_the_Fermi_level_at_the_conduction_band_Å3": {"HSE06": 29.7, "DD-r²SCAN": 29.5, "r²SCAN": 29.2}, "slopes_of_the_formation_energy": {"meV_per_%_of_biaxial_strain": {"(0 0 1)": {"HSE06": -379, "DD-r²SCAN": -403, "r²SCAN": -372}}, "meV_per_%_of_strain_under_uniaxial_stress": {"[1 0 0]": {"HSE06": -98, "DD-r²SCAN": -105, "r²SCAN": -96}}}}, {"charge": 0, "net_spin_μB": 0, "structure_in_HSE06": {"point_group_within_0.1_Å": "m", "in_words": "One Hf has 6 O at 2.00 to 2.21 Å, 1 Hf at 2.81 Å and 1 Al at 2.90 Å, and lies 0.21 Å from a site of Al, which in the perfect crystal has 6 neighbours at a mean 1.92 Å. One Hf has 6 O at 2.00 to 2.21 Å, 1 Hf at 2.81 Å and 1 Al at 2.90 Å, and lies 0.20 Å from a site of Al, which in the perfect crystal has 6 neighbours at a mean 1.92 Å. The host's other largest moves are O by 0.52 Å, O by 0.38 Å, O by 0.38 Å and Al by 0.30 Å.", "nearest_atoms_Å": ["Hf 0.00 -1.41 0.00", "Hf 0.00 1.41 0.00", "O 1.97 -1.68 0.27", "O 1.97 1.68 0.26", "O -0.50 -3.08 1.13", "O -0.50 3.08 1.12", "O -0.96 0.00 1.24", "O -0.09 0.00 -1.65", "O 0.00 -3.01 -1.50", "O 0.00 3.01 -1.50", "O -2.07 -1.47 -0.78", "O -2.07 1.48 -0.78", "Al 2.49 0.00 0.50", "Al 2.83 -3.10 0.58"]}, "Bader_charges_and_volumes_in_HSE06": "Hf +2.14 e and 11.5 Å³; Hf +2.16 e and 11.4 Å³", "elastic_dipole_eV": {"HSE06": [22.2, 34.7, 25.4, 0.0, -1.9, 0.0], "DD-r²SCAN": [23.9, 36.8, 27.4, 0.0, -2.6, 0.0], "r²SCAN": [22.1, 34.1, 25.2, 0.0, -2.1, 0.0]}, "relaxation_volume_Å3": {"HSE06": 21.1, "DD-r²SCAN": 20.9, "r²SCAN": 20.9}, "slopes_of_the_formation_energy": {"meV_per_%_of_biaxial_strain": {"(0 0 1)": {"HSE06": -437, "DD-r²SCAN": -462, "r²SCAN": -432}}, "meV_per_%_of_strain_under_uniaxial_stress": {"[1 0 0]": {"HSE06": -51, "DD-r²SCAN": -55, "r²SCAN": -52}}}}], "levels": [{"transition": "(+2/+1)", "notes": ["These charges' lowest forms are different centres, on unlike sites, along unlike axes or with their parts exchanged. So this level and its shifts hold only if the defect can move from one to the other."], "above_the_valence_band_eV": {"HSE06": 4.74, "DD-r²SCAN": 5.93, "r²SCAN": 3.85}, "growth_of_its_distance_from_the_valence_band_meV_per_GPa": {"HSE06": 3, "DD-r²SCAN": 3, "r²SCAN": 3}, "growth_of_its_distance_from_the_conduction_band_meV_per_GPa": {"HSE06": 43, "DD-r²SCAN": 42, "r²SCAN": 41}}, {"transition": "(+1/0)", "above_the_valence_band_eV": {"HSE06": 5.22, "DD-r²SCAN": 6.51, "r²SCAN": 4.38}, "growth_of_its_distance_from_the_valence_band_meV_per_GPa": {"HSE06": -8, "DD-r²SCAN": -8, "r²SCAN": -7}, "growth_of_its_distance_from_the_conduction_band_meV_per_GPa": {"HSE06": 53, "DD-r²SCAN": 53, "r²SCAN": 52}}], "agreement_of_the_methods": "Each of the defect's volumes and slopes has 3 methods. Of the 14 that aren't close to zero, they agree on every sign, and their range is a median 5% of the largest size. They agree on the order of the charges' volumes.", "series_in_HSE06": {"hydrostatic_pressure": {"volume_change_%": [-1.5, 0.0, 1.5], "pressure_GPa": [3.14, 0.0, -2.96], "band_gap_eV": [6.74, 6.601, 6.464], "charge_+2": {"change_in_formation_energy_meV": [418, 0, -412], "the_same_at_the_conduction_band_meV": [697, 0, -685], "mean_distance_from_Hf_to_its_6_nearest_O_Å": [2.063, 2.069, 2.075]}, "charge_+1": {"change_in_formation_energy_meV": [430, 0, -419], "the_same_at_the_conduction_band_meV": [569, 0, -556], "mean_distance_from_Hf_to_its_6_nearest_O_Å": [2.09, 2.097, 2.104]}, "charge_0": {"change_in_formation_energy_meV": [403, 0, -400], "mean_distance_from_Hf_to_its_6_nearest_O_Å": [2.121, 2.128, 2.135]}, "(+2/+1)_between_different_centres_above_the_valence_band_eV": [4.749, 4.738, 4.73], "(+1/0)_above_the_valence_band_eV": [5.196, 5.223, 5.243]}, "biaxial_strain_on_(0 0 1)": {"strain_%": [-2.0, -1.0, 0.0, 1.0, 2.0], "stress_GPa": [-8.42, -4.26, 0.0, 4.25, 8.42], "volume_change_per_unit_strain": 1.5, "band_gap_eV": [6.832, 6.719, 6.601, 6.475, 6.341], "rise_of_the_valence_top_beyond_its_mean_slope_meV": [-4, 0, 0, 0, -1], "charge_+2": {"change_in_formation_energy_meV": [850, 438, 0, -443, -881], "the_same_at_the_conduction_band_meV": [1312, 675, 0, -694, -1400], "mean_distance_from_Hf_to_its_6_nearest_O_Å": [2.055, 2.062, 2.069, 2.076, 2.084]}, "charge_+1": {"change_in_formation_energy_meV": [713, 370, 0, -377, -755], "the_same_at_the_conduction_band_meV": [944, 488, 0, -503, -1014], "mean_distance_from_Hf_to_its_6_nearest_O_Å": [2.087, 2.091, 2.097, 2.104, 2.111]}, "charge_0": {"change_in_formation_energy_meV": [846, 432, 0, -439, -882], "mean_distance_from_Hf_to_its_6_nearest_O_Å": [2.115, 2.121, 2.128, 2.135, 2.143]}, "(+2/+1)_between_different_centres_above_the_valence_band_eV": [4.601, 4.67, 4.738, 4.803, 4.864], "(+1/0)_above_the_valence_band_eV": [5.356, 5.285, 5.223, 5.162, 5.097]}, "uniaxial_stress_along_[1 0 0]": {"strain_%": [-1.0, 0.0, 1.0], "stress_GPa": [-2.06, 0.0, 2.1], "volume_change_per_unit_strain": 0.44, "band_gap_eV": [6.627, 6.601, 6.574], "charge_+2": {"change_in_formation_energy_meV": [90, 0, -95], "the_same_at_the_conduction_band_meV": [143, 0, -148], "mean_distance_from_Hf_to_its_6_nearest_O_Å": [2.067, 2.069, 2.07]}, "charge_+1": {"change_in_formation_energy_meV": [95, 0, -98], "the_same_at_the_conduction_band_meV": [122, 0, -124], "mean_distance_from_Hf_to_its_6_nearest_O_Å": [2.096, 2.097, 2.099]}, "charge_0": {"change_in_formation_energy_meV": [48, 0, -52], "mean_distance_from_Hf_to_its_6_nearest_O_Å": [2.126, 2.128, 2.13]}, "(+2/+1)_between_different_centres_above_the_valence_band_eV": [4.743, 4.738, 4.735], "(+1/0)_above_the_valence_band_eV": [5.176, 5.223, 5.269]}}, "run_times": ["HSE06 relaxation and search for lower states of the perfect supercell, in the DFT code (190 atoms): 25 s on one H200.", "HSE06 relaxation and search for lower states, in the DFT code, 3 runs (190 atoms): 29 to 40 s each on one H100.", "HSE06 relaxations and searches for lower states under strain of the perfect supercell, in the DFT code, 3 runs (190 atoms): 43 to 73 s each on one H200.", "HSE06 relaxations and searches for lower states under strain, in the DFT code, 3 runs (190 atoms): 198 to 416 s each on one H100.", "DD-r²SCAN relaxation and search for lower states of the perfect supercell, in the DFT code (190 atoms): 34 s on one H200.", "DD-r²SCAN relaxation and search for lower states, in the DFT code, 3 runs (190 atoms): 41 to 72 s each on one H100.", "r²SCAN relaxation and search for lower states of the perfect supercell, in the DFT code (190 atoms): 121 s on 8 vCPUs (AMD EPYC).", "r²SCAN relaxation and search for lower states, in the DFT code, 3 runs (190 atoms): 224 to 407 s each on 8 vCPUs (AMD EPYC 9755)."]}